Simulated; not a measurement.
{"series": "N in conducting carbides, at vacancies", "what_changes": "the host", "about": "These values are gathered from the members' own records, and the series may have further members that aren't given here. A pair of members is compared in the methods that have both. The methods disagree on it if two put it in opposite orders, each by more than any stated margin, and it's otherwise too close to tell if one is within that margin. Signs are counted likewise. A percentage is null where the mean size is within the margin. Agreement between methods doesn't show that they're right.", "quantities": [{"quantity": "the static solution energy from the guest's element, with the removed atom going to its own pure element, in eV", "methods_and_checks": ["The guest's element is taken as N₂ gas. Calculated in VASP, in an ideal crystal, at r²SCAN's structures, which began from learned potentials' searches. The other methods are single points. We found no sound measurement for this sort of guest and host, so these values are unchecked."], "members": [{"member": "TiC (C site)", "note": "In the lowest interstitial at least one of the host's atoms has left its own site, which may take a high barrier. The values assume that such an atom stays near, though it may go off altogether and leave the guest with a vacancy. By the quicker settings, the guest in the undisturbed crystal lies about 2.7 eV higher, and would have a higher solution energy, a stronger binding to vacancies and perhaps a lower barrier, by up to that much. Its own record lists a doubt.", "r²SCAN": -2.22, "r²SCAN+rVV10": -2.37, "PBEsol": -2.35, "RPBE": -1.64}, {"member": "TiC (Ti site)", "note": "In the lowest interstitial at least one of the host's atoms has left its own site, which may take a high barrier. The values assume that such an atom stays near, though it may go off altogether and leave the guest with a vacancy. By the quicker settings, the guest in the undisturbed crystal lies about 2.7 eV higher, and would have a higher solution energy, a stronger binding to vacancies and perhaps a lower barrier, by up to that much. That vacancy isn't a plain one: when alone a host atom leaves its site, and with the guest a host atom leaves its site. Its own record lists a doubt.", "r²SCAN": 4.21, "r²SCAN+rVV10": 4.21, "PBEsol": 3.63, "RPBE": 3.93}, {"member": "Ti₂AlC (Al site)", "r²SCAN": 1.47, "r²SCAN+rVV10": 1.44, "PBEsol": 1.49, "RPBE": 1.78}, {"member": "Ti₂AlC (C site)", "r²SCAN": -2.08, "r²SCAN+rVV10": -2.24, "PBEsol": -2.32, "RPBE": -1.52}, {"member": "Ti₂AlC (Ti site)", "note": "That vacancy isn't a plain one: when alone a host atom takes another element's site, and with the guest a host atom takes another element's site.", "r²SCAN": 2.91, "r²SCAN+rVV10": 2.9, "PBEsol": 2.94, "RPBE": 3.2}, {"member": "Ti₃SiC₂ (C site)", "note": "In the lowest interstitial at least one of the host's atoms has left its own site, which may take a high barrier. The values assume that such an atom stays near, though it may go off altogether and leave the guest with a vacancy. By the quicker settings, the guest in the undisturbed crystal lies about 0.1 eV higher, and would have a higher solution energy, a stronger binding to vacancies and perhaps a lower barrier, by up to that much. Its own record lists a doubt.", "r²SCAN": -1.89, "r²SCAN+rVV10": -2.04, "PBEsol": -2.15, "RPBE": -1.38}, {"member": "Ti₃SiC₂ (Si site)", "note": "In the lowest interstitial at least one of the host's atoms has left its own site, which may take a high barrier. The values assume that such an atom stays near, though it may go off altogether and leave the guest with a vacancy. By the quicker settings, the guest in the undisturbed crystal lies about 0.1 eV higher, and would have a higher solution energy, a stronger binding to vacancies and perhaps a lower barrier, by up to that much. Its own record lists a doubt.", "r²SCAN": 0.78, "r²SCAN+rVV10": 0.84, "PBEsol": 1.24, "RPBE": 1.26}, {"member": "Ti₃SiC₂ (Ti site)", "note": "In the lowest interstitial at least one of the host's atoms has left its own site, which may take a high barrier. The values assume that such an atom stays near, though it may go off altogether and leave the guest with a vacancy. By the quicker settings, the guest in the undisturbed crystal lies about 0.1 eV higher, and would have a higher solution energy, a stronger binding to vacancies and perhaps a lower barrier, by up to that much. Ti has 2 kinds of site, and its lowest vacancy found is on the Wyckoff site 4f with or without the guest. That vacancy isn't a plain one: when alone a host atom takes another element's site, and with the guest a host atom takes another element's site. Its own record lists a doubt.", "r²SCAN": 3.54, "r²SCAN+rVV10": 3.57, "PBEsol": 3.76, "RPBE": 3.83}, {"member": "VC (C site)", "note": "Its own record lists a doubt.", "r²SCAN": -1.27, "r²SCAN+rVV10": -1.4, "PBEsol": -1.4, "RPBE": -0.74}, {"member": "VC (V site)", "note": "That vacancy isn't a plain one: when alone a host atom leaves its site, and with the guest a host atom leaves its site. Its own record lists a doubt.", "r²SCAN": 3.4, "r²SCAN+rVV10": 3.38, "PBEsol": 2.95, "RPBE": 3.27}, {"member": "V₂AlC (Al site)", "r²SCAN": 2.03, "r²SCAN+rVV10": 1.98, "PBEsol": 1.88, "RPBE": 2.22}, {"member": "V₂AlC (C site)", "r²SCAN": -1.22, "r²SCAN+rVV10": -1.37, "PBEsol": -1.45, "RPBE": -0.7}, {"member": "V₂AlC (V site)", "r²SCAN": 2.86, "r²SCAN+rVV10": 2.84, "PBEsol": 3.01, "RPBE": 3.18}, {"member": "ZrC (C site)", "note": "In the lowest interstitial at least one of the host's atoms has left its own site, which may take a high barrier. The values assume that such an atom stays near, though it may go off altogether and leave the guest with a vacancy. By the quicker settings, the guest in the undisturbed crystal lies about 1.6 eV higher, and would have a higher solution energy, a stronger binding to vacancies and perhaps a lower barrier, by up to that much. Its own record lists a doubt.", "r²SCAN": -2.3, "r²SCAN+rVV10": -2.44, "PBEsol": -2.39, "RPBE": -1.7}, {"member": "ZrC (Zr site)", "note": "In the lowest interstitial at least one of the host's atoms has left its own site, which may take a high barrier. The values assume that such an atom stays near, though it may go off altogether and leave the guest with a vacancy. By the quicker settings, the guest in the undisturbed crystal lies about 1.6 eV higher, and would have a higher solution energy, a stronger binding to vacancies and perhaps a lower barrier, by up to that much. That vacancy isn't a plain one: when alone a host atom leaves its site, and with the guest a host atom leaves its site. Its own record lists a doubt.", "r²SCAN": 5.24, "r²SCAN+rVV10": 5.34, "PBEsol": 5.12, "RPBE": 5.08}, {"member": "NbC (C site)", "note": "Its own record lists a doubt.", "r²SCAN": -1.0, "r²SCAN+rVV10": -1.13, "PBEsol": -1.08, "RPBE": -0.42}, {"member": "NbC (Nb site)", "note": "That vacancy isn't a plain one: with the guest a host atom leaves its site. Its own record lists a doubt.", "r²SCAN": 4.53, "r²SCAN+rVV10": 4.52, "PBEsol": 4.47, "RPBE": 4.66}, {"member": "Mo₂C (C site)", "note": "This crystal has empty places, and in the lowest interstitial at least one of its atoms has left its own site, which may take a high barrier. By the quicker settings, the guest in the undisturbed crystal lies about 0.1 eV higher, and would have a higher solution energy, a stronger binding to vacancies and perhaps a lower barrier, by up to that much. Its own record lists a doubt.", "r²SCAN": -0.4, "r²SCAN+rVV10": -0.54, "PBEsol": -0.65, "RPBE": 0.07}, {"member": "Mo₂C (Mo site)", "note": "This crystal has empty places, and in the lowest interstitial at least one of its atoms has left its own site, which may take a high barrier. By the quicker settings, the guest in the undisturbed crystal lies about 0.1 eV higher, and would have a higher solution energy, a stronger binding to vacancies and perhaps a lower barrier, by up to that much. That vacancy isn't a plain one: with the guest a host atom leaves its site. Its own record lists a doubt.", "r²SCAN": 2.13, "r²SCAN+rVV10": 2.14, "PBEsol": 2.23, "RPBE": 2.52}, {"member": "hexagonal MoC (C site)", "note": "In the lowest interstitial at least one of the host's atoms has left its own site, which may take a high barrier. The values assume that such an atom stays near, though it may go off altogether and leave the guest with a vacancy. By the quicker settings, the guest in the undisturbed crystal lies about 2.9 eV higher, and would have a higher solution energy, a stronger binding to vacancies and perhaps a lower barrier, by up to that much. Its own record lists a doubt.", "r²SCAN": -1.36, "r²SCAN+rVV10": -1.5, "PBEsol": -1.48, "RPBE": -0.77}, {"member": "hexagonal MoC (Mo site)", "note": "In the lowest interstitial at least one of the host's atoms has left its own site, which may take a high barrier. The values assume that such an atom stays near, though it may go off altogether and leave the guest with a vacancy. By the quicker settings, the guest in the undisturbed crystal lies about 2.9 eV higher, and would have a higher solution energy, a stronger binding to vacancies and perhaps a lower barrier, by up to that much. That vacancy isn't a plain one: with the guest a host atom leaves its site. Its own record lists a doubt.", "r²SCAN": 4.85, "r²SCAN+rVV10": 4.88, "PBEsol": 4.9, "RPBE": 5.07}, {"member": "HfC (C site)", "note": "In the lowest interstitial at least one of the host's atoms has left its own site, which may take a high barrier. The values assume that such an atom stays near, though it may go off altogether and leave the guest with a vacancy. By the quicker settings, the guest in the undisturbed crystal lies about 1.7 eV higher, and would have a higher solution energy, a stronger binding to vacancies and perhaps a lower barrier, by up to that much. Its own record lists a doubt.", "r²SCAN": -2.24, "r²SCAN+rVV10": -2.38, "PBEsol": -2.33, "RPBE": -1.63}, {"member": "HfC (Hf site)", "note": "In the lowest interstitial at least one of the host's atoms has left its own site, which may take a high barrier. The values assume that such an atom stays near, though it may go off altogether and leave the guest with a vacancy. By the quicker settings, the guest in the undisturbed crystal lies about 1.7 eV higher, and would have a higher solution energy, a stronger binding to vacancies and perhaps a lower barrier, by up to that much. That vacancy isn't a plain one: when alone a host atom leaves its site, and with the guest a host atom leaves its site. Its own record lists a doubt.", "r²SCAN": 6.13, "r²SCAN+rVV10": 6.2, "PBEsol": 6.09, "RPBE": 6.02}, {"member": "TaC (C site)", "r²SCAN": -0.79, "r²SCAN+rVV10": -0.91, "PBEsol": -0.92, "RPBE": -0.24}, {"member": "TaC (Ta site)", "note": "That vacancy isn't a plain one: with the guest a host atom leaves its site.", "r²SCAN": 4.6, "r²SCAN+rVV10": 4.59, "PBEsol": 4.49, "RPBE": 4.75}, {"member": "Ta₂AlC (Al site)", "note": "The guest is hardly bound, or repelled, at the places tried near that vacancy, and one further off may bind it more.", "r²SCAN": 1.43, "r²SCAN+rVV10": 1.4, "PBEsol": 1.54, "RPBE": 1.87}, {"member": "Ta₂AlC (C site)", "r²SCAN": -0.38, "r²SCAN+rVV10": -0.54, "PBEsol": -0.64, "RPBE": 0.11}, {"member": "Ta₂AlC (Ta site)", "note": "The guest is hardly bound, or repelled, at the places tried near that vacancy, and one further off may bind it more.", "r²SCAN": 2.42, "r²SCAN+rVV10": 2.46, "PBEsol": 2.81, "RPBE": 2.72}, {"member": "Ta₂C (C site)", "r²SCAN": -0.78, "r²SCAN+rVV10": -0.93, "PBEsol": -1.14, "RPBE": -0.36}, {"member": "Ta₂C (Ta site)", "note": "That vacancy isn't a plain one: with the guest a host atom leaves its site.", "r²SCAN": 2.97, "r²SCAN+rVV10": 3.0, "PBEsol": 2.87, "RPBE": 3.23}, {"member": "WC (C site)", "r²SCAN": -1.16, "r²SCAN+rVV10": -1.3, "PBEsol": -1.26, "RPBE": -0.56}, {"member": "WC (W site)", "note": "That vacancy isn't a plain one: with the guest a host atom leaves its site.", "r²SCAN": 5.86, "r²SCAN+rVV10": 5.88, "PBEsol": 5.83, "RPBE": 6.03}, {"member": "W₂C (C site)", "note": "This crystal has empty places, and in the lowest interstitial at least one of its atoms has left its own site, which may take a high barrier. The values assume that such an atom stays near, though it may go off altogether and leave the guest with a vacancy. By the quicker settings, the guest in the undisturbed crystal lies about 0.2 eV higher, and would have a higher solution energy, a stronger binding to vacancies and perhaps a lower barrier, by up to that much. C has 2 kinds of site, and its lowest vacancy found is on the Wyckoff site 2d alone, and on the site 1a with the guest, so the binding energy includes that move. Its own record lists a doubt.", "r²SCAN": -0.1, "r²SCAN+rVV10": -0.24, "PBEsol": -0.34, "RPBE": 0.41}, {"member": "W₂C (W site)", "note": "This crystal has empty places, and in the lowest interstitial at least one of its atoms has left its own site, which may take a high barrier. The values assume that such an atom stays near, though it may go off altogether and leave the guest with a vacancy. By the quicker settings, the guest in the undisturbed crystal lies about 0.2 eV higher, and would have a higher solution energy, a stronger binding to vacancies and perhaps a lower barrier, by up to that much. Its own record lists a doubt.", "r²SCAN": 1.35, "r²SCAN+rVV10": 1.37, "PBEsol": 1.56, "RPBE": 1.84}], "agreement": {"margin": 0.03, "all methods": {"on_each_member's_sign": {"agree": 31, "disagree": 3}, "on_each_pair's_order": {"agree": 540, "disagree": 9, "too_close_to_tell": 12}}, "r²SCAN+rVV10 against r²SCAN": {"on_each_member's_sign": {"agree": 34, "disagree": 0}, "on_each_pair's_order": {"agree": 556, "disagree": 0, "too_close_to_tell": 5}, "mean_difference": -0.0562, "mean_absolute_difference_as_percent_of_the_mean_size": 3.3, "mean_absolute_difference_in_changes_between_members_as_percent_of_their_mean_size": 3.1}, "PBEsol against r²SCAN": {"on_each_member's_sign": {"agree": 34, "disagree": 0}, "on_each_pair's_order": {"agree": 543, "disagree": 9, "too_close_to_tell": 9}, "mean_difference": -0.0768, "mean_absolute_difference_as_percent_of_the_mean_size": 7.4, "mean_absolute_difference_in_changes_between_members_as_percent_of_their_mean_size": 7.7}, "RPBE against r²SCAN": {"on_each_member's_sign": {"agree": 31, "disagree": 3}, "on_each_pair's_order": {"agree": 550, "disagree": 2, "too_close_to_tell": 9}, "mean_difference": 0.349, "mean_absolute_difference_as_percent_of_the_mean_size": 16.2, "mean_absolute_difference_in_changes_between_members_as_percent_of_their_mean_size": 8.6}}}, {"quantity": "the static binding energy of an interstitial guest to the vacancy, positive where they attract, in eV", "methods_and_checks": ["Calculated in VASP, in an ideal crystal, at r²SCAN's structures, which began from learned potentials' searches. The other methods are single points. We found no sound measurement for this sort of guest and host, so these values are unchecked."], "members": [{"member": "TiC (C site)", "note": "In the lowest interstitial at least one of the host's atoms has left its own site, which may take a high barrier. The values assume that such an atom stays near, though it may go off altogether and leave the guest with a vacancy. By the quicker settings, the guest in the undisturbed crystal lies about 2.7 eV higher, and would have a higher solution energy, a stronger binding to vacancies and perhaps a lower barrier, by up to that much. Its own record lists a doubt.", "r²SCAN": 4.2, "r²SCAN+rVV10": 4.32, "PBEsol": 3.73, "RPBE": 3.57}, {"member": "TiC (Ti site)", "note": "In the lowest interstitial at least one of the host's atoms has left its own site, which may take a high barrier. The values assume that such an atom stays near, though it may go off altogether and leave the guest with a vacancy. By the quicker settings, the guest in the undisturbed crystal lies about 2.7 eV higher, and would have a higher solution energy, a stronger binding to vacancies and perhaps a lower barrier, by up to that much. That vacancy isn't a plain one: when alone a host atom leaves its site, and with the guest a host atom leaves its site. Its own record lists a doubt.", "r²SCAN": 3.42, "r²SCAN+rVV10": 3.52, "PBEsol": 2.86, "RPBE": 2.81}, {"member": "Ti₂AlC (Al site)", "r²SCAN": 0.14, "r²SCAN+rVV10": 0.14, "PBEsol": 0.11, "RPBE": 0.17}, {"member": "Ti₂AlC (C site)", "r²SCAN": 4.01, "r²SCAN+rVV10": 4.06, "PBEsol": 4.07, "RPBE": 3.71}, {"member": "Ti₂AlC (Ti site)", "note": "That vacancy isn't a plain one: when alone a host atom takes another element's site, and with the guest a host atom takes another element's site.", "r²SCAN": 0.17, "r²SCAN+rVV10": 0.17, "PBEsol": 0.14, "RPBE": 0.19}, {"member": "Ti₃SiC₂ (C site)", "note": "In the lowest interstitial at least one of the host's atoms has left its own site, which may take a high barrier. The values assume that such an atom stays near, though it may go off altogether and leave the guest with a vacancy. By the quicker settings, the guest in the undisturbed crystal lies about 0.1 eV higher, and would have a higher solution energy, a stronger binding to vacancies and perhaps a lower barrier, by up to that much. Its own record lists a doubt.", "r²SCAN": 3.49, "r²SCAN+rVV10": 3.58, "PBEsol": 3.48, "RPBE": 3.12}, {"member": "Ti₃SiC₂ (Si site)", "note": "In the lowest interstitial at least one of the host's atoms has left its own site, which may take a high barrier. The values assume that such an atom stays near, though it may go off altogether and leave the guest with a vacancy. By the quicker settings, the guest in the undisturbed crystal lies about 0.1 eV higher, and would have a higher solution energy, a stronger binding to vacancies and perhaps a lower barrier, by up to that much. Its own record lists a doubt.", "r²SCAN": 0.13, "r²SCAN+rVV10": 0.15, "PBEsol": 0.12, "RPBE": 0.16}, {"member": "Ti₃SiC₂ (Ti site)", "note": "In the lowest interstitial at least one of the host's atoms has left its own site, which may take a high barrier. The values assume that such an atom stays near, though it may go off altogether and leave the guest with a vacancy. By the quicker settings, the guest in the undisturbed crystal lies about 0.1 eV higher, and would have a higher solution energy, a stronger binding to vacancies and perhaps a lower barrier, by up to that much. Ti has 2 kinds of site, and its lowest vacancy found is on the Wyckoff site 4f with or without the guest. That vacancy isn't a plain one: when alone a host atom takes another element's site, and with the guest a host atom takes another element's site. Its own record lists a doubt.", "r²SCAN": 0.29, "r²SCAN+rVV10": 0.31, "PBEsol": 0.26, "RPBE": 0.31}, {"member": "VC (C site)", "note": "Its own record lists a doubt.", "r²SCAN": 3.28, "r²SCAN+rVV10": 3.42, "PBEsol": 3.01, "RPBE": 2.75}, {"member": "VC (V site)", "note": "That vacancy isn't a plain one: when alone a host atom leaves its site, and with the guest a host atom leaves its site. Its own record lists a doubt.", "r²SCAN": 3.67, "r²SCAN+rVV10": 3.82, "PBEsol": 3.42, "RPBE": 3.12}, {"member": "V₂AlC (Al site)", "r²SCAN": 0.21, "r²SCAN+rVV10": 0.23, "PBEsol": 0.29, "RPBE": 0.26}, {"member": "V₂AlC (C site)", "r²SCAN": 3.12, "r²SCAN+rVV10": 3.17, "PBEsol": 3.28, "RPBE": 2.86}, {"member": "V₂AlC (V site)", "r²SCAN": 0.12, "r²SCAN+rVV10": 0.12, "PBEsol": 0.14, "RPBE": 0.13}, {"member": "ZrC (C site)", "note": "In the lowest interstitial at least one of the host's atoms has left its own site, which may take a high barrier. The values assume that such an atom stays near, though it may go off altogether and leave the guest with a vacancy. By the quicker settings, the guest in the undisturbed crystal lies about 1.6 eV higher, and would have a higher solution energy, a stronger binding to vacancies and perhaps a lower barrier, by up to that much. Its own record lists a doubt.", "r²SCAN": 4.59, "r²SCAN+rVV10": 4.72, "PBEsol": 4.48, "RPBE": 4.21}, {"member": "ZrC (Zr site)", "note": "In the lowest interstitial at least one of the host's atoms has left its own site, which may take a high barrier. The values assume that such an atom stays near, though it may go off altogether and leave the guest with a vacancy. By the quicker settings, the guest in the undisturbed crystal lies about 1.6 eV higher, and would have a higher solution energy, a stronger binding to vacancies and perhaps a lower barrier, by up to that much. That vacancy isn't a plain one: when alone a host atom leaves its site, and with the guest a host atom leaves its site. Its own record lists a doubt.", "r²SCAN": 3.98, "r²SCAN+rVV10": 4.08, "PBEsol": 3.74, "RPBE": 3.6}, {"member": "NbC (C site)", "note": "Its own record lists a doubt.", "r²SCAN": 4.83, "r²SCAN+rVV10": 4.96, "PBEsol": 4.76, "RPBE": 4.51}, {"member": "NbC (Nb site)", "note": "That vacancy isn't a plain one: with the guest a host atom leaves its site. Its own record lists a doubt.", "r²SCAN": 3.62, "r²SCAN+rVV10": 3.75, "PBEsol": 4.16, "RPBE": 3.74}, {"member": "Mo₂C (C site)", "note": "This crystal has empty places, and in the lowest interstitial at least one of its atoms has left its own site, which may take a high barrier. By the quicker settings, the guest in the undisturbed crystal lies about 0.1 eV higher, and would have a higher solution energy, a stronger binding to vacancies and perhaps a lower barrier, by up to that much. Its own record lists a doubt.", "r²SCAN": 2.05, "r²SCAN+rVV10": 2.06, "PBEsol": 2.06, "RPBE": 1.99}, {"member": "Mo₂C (Mo site)", "note": "This crystal has empty places, and in the lowest interstitial at least one of its atoms has left its own site, which may take a high barrier. By the quicker settings, the guest in the undisturbed crystal lies about 0.1 eV higher, and would have a higher solution energy, a stronger binding to vacancies and perhaps a lower barrier, by up to that much. That vacancy isn't a plain one: with the guest a host atom leaves its site. Its own record lists a doubt.", "r²SCAN": 1.01, "r²SCAN+rVV10": 1.02, "PBEsol": 1.01, "RPBE": 1.01}, {"member": "hexagonal MoC (C site)", "note": "In the lowest interstitial at least one of the host's atoms has left its own site, which may take a high barrier. The values assume that such an atom stays near, though it may go off altogether and leave the guest with a vacancy. By the quicker settings, the guest in the undisturbed crystal lies about 2.9 eV higher, and would have a higher solution energy, a stronger binding to vacancies and perhaps a lower barrier, by up to that much. Its own record lists a doubt.", "r²SCAN": 5.54, "r²SCAN+rVV10": 5.6, "PBEsol": 5.24, "RPBE": 5.17}, {"member": "hexagonal MoC (Mo site)", "note": "In the lowest interstitial at least one of the host's atoms has left its own site, which may take a high barrier. The values assume that such an atom stays near, though it may go off altogether and leave the guest with a vacancy. By the quicker settings, the guest in the undisturbed crystal lies about 2.9 eV higher, and would have a higher solution energy, a stronger binding to vacancies and perhaps a lower barrier, by up to that much. That vacancy isn't a plain one: with the guest a host atom leaves its site. Its own record lists a doubt.", "r²SCAN": 3.21, "r²SCAN+rVV10": 3.24, "PBEsol": 3.01, "RPBE": 3.05}, {"member": "HfC (C site)", "note": "In the lowest interstitial at least one of the host's atoms has left its own site, which may take a high barrier. The values assume that such an atom stays near, though it may go off altogether and leave the guest with a vacancy. By the quicker settings, the guest in the undisturbed crystal lies about 1.7 eV higher, and would have a higher solution energy, a stronger binding to vacancies and perhaps a lower barrier, by up to that much. Its own record lists a doubt.", "r²SCAN": 5.61, "r²SCAN+rVV10": 5.74, "PBEsol": 5.63, "RPBE": 5.13}, {"member": "HfC (Hf site)", "note": "In the lowest interstitial at least one of the host's atoms has left its own site, which may take a high barrier. The values assume that such an atom stays near, though it may go off altogether and leave the guest with a vacancy. By the quicker settings, the guest in the undisturbed crystal lies about 1.7 eV higher, and would have a higher solution energy, a stronger binding to vacancies and perhaps a lower barrier, by up to that much. That vacancy isn't a plain one: when alone a host atom leaves its site, and with the guest a host atom leaves its site. Its own record lists a doubt.", "r²SCAN": 4.97, "r²SCAN+rVV10": 5.1, "PBEsol": 4.99, "RPBE": 4.57}, {"member": "TaC (C site)", "r²SCAN": 5.23, "r²SCAN+rVV10": 5.34, "PBEsol": 5.2, "RPBE": 4.89}, {"member": "TaC (Ta site)", "note": "That vacancy isn't a plain one: with the guest a host atom leaves its site.", "r²SCAN": 2.65, "r²SCAN+rVV10": 2.79, "PBEsol": 3.53, "RPBE": 2.85}, {"member": "Ta₂AlC (Al site)", "note": "The guest is hardly bound, or repelled, at the places tried near that vacancy, and one further off may bind it more.", "r²SCAN": -0.14, "r²SCAN+rVV10": -0.16, "PBEsol": -0.1, "RPBE": -0.1}, {"member": "Ta₂AlC (C site)", "r²SCAN": 0.98, "r²SCAN+rVV10": 1.01, "PBEsol": 1.34, "RPBE": 1.0}, {"member": "Ta₂AlC (Ta site)", "note": "The guest is hardly bound, or repelled, at the places tried near that vacancy, and one further off may bind it more.", "r²SCAN": -0.72, "r²SCAN+rVV10": -0.77, "PBEsol": -0.75, "RPBE": -0.57}, {"member": "Ta₂C (C site)", "r²SCAN": 3.2, "r²SCAN+rVV10": 3.22, "PBEsol": 2.93, "RPBE": 2.97}, {"member": "Ta₂C (Ta site)", "note": "That vacancy isn't a plain one: with the guest a host atom leaves its site.", "r²SCAN": 1.26, "r²SCAN+rVV10": 1.26, "PBEsol": 1.15, "RPBE": 1.25}, {"member": "WC (C site)", "r²SCAN": 7.58, "r²SCAN+rVV10": 7.74, "PBEsol": 7.6, "RPBE": 7.07}, {"member": "WC (W site)", "note": "That vacancy isn't a plain one: with the guest a host atom leaves its site.", "r²SCAN": 4.43, "r²SCAN+rVV10": 4.57, "PBEsol": 4.61, "RPBE": 4.13}, {"member": "W₂C (C site)", "note": "This crystal has empty places, and in the lowest interstitial at least one of its atoms has left its own site, which may take a high barrier. The values assume that such an atom stays near, though it may go off altogether and leave the guest with a vacancy. By the quicker settings, the guest in the undisturbed crystal lies about 0.2 eV higher, and would have a higher solution energy, a stronger binding to vacancies and perhaps a lower barrier, by up to that much. C has 2 kinds of site, and its lowest vacancy found is on the Wyckoff site 2d alone, and on the site 1a with the guest, so the binding energy includes that move. Its own record lists a doubt.", "r²SCAN": 1.14, "r²SCAN+rVV10": 1.13, "PBEsol": 1.12, "RPBE": 1.1}, {"member": "W₂C (W site)", "note": "This crystal has empty places, and in the lowest interstitial at least one of its atoms has left its own site, which may take a high barrier. The values assume that such an atom stays near, though it may go off altogether and leave the guest with a vacancy. By the quicker settings, the guest in the undisturbed crystal lies about 0.2 eV higher, and would have a higher solution energy, a stronger binding to vacancies and perhaps a lower barrier, by up to that much. Its own record lists a doubt.", "r²SCAN": 0.97, "r²SCAN+rVV10": 0.96, "PBEsol": 0.91, "RPBE": 0.98}], "agreement": {"margin": 0.03, "all methods": {"on_each_member's_sign": {"agree": 34, "disagree": 0}, "on_each_pair's_order": {"agree": 521, "disagree": 26, "too_close_to_tell": 14}}, "r²SCAN+rVV10 against r²SCAN": {"on_each_member's_sign": {"agree": 34, "disagree": 0}, "on_each_pair's_order": {"agree": 552, "disagree": 0, "too_close_to_tell": 9}, "mean_difference": 0.0626, "mean_absolute_difference_as_percent_of_the_mean_size": 2.5, "mean_absolute_difference_in_changes_between_members_as_percent_of_their_mean_size": 3.0}, "PBEsol against r²SCAN": {"on_each_member's_sign": {"agree": 34, "disagree": 0}, "on_each_pair's_order": {"agree": 524, "disagree": 23, "too_close_to_tell": 14}, "mean_difference": -0.0209, "mean_absolute_difference_as_percent_of_the_mean_size": 5.8, "mean_absolute_difference_in_changes_between_members_as_percent_of_their_mean_size": 10.9}, "RPBE against r²SCAN": {"on_each_member's_sign": {"agree": 34, "disagree": 0}, "on_each_pair's_order": {"agree": 534, "disagree": 13, "too_close_to_tell": 14}, "mean_difference": -0.192, "mean_absolute_difference_as_percent_of_the_mean_size": 8.4, "mean_absolute_difference_in_changes_between_members_as_percent_of_their_mean_size": 11.6}}}]}